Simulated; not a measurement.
{"formula": "YRhF7", "space_group": "P2_1/c", "property": "effective masses", "method": {"name": "r²SCAN without spin–orbit coupling or phonons, as the bare bands' conductivity masses, averaged over each edge's carriers at 300 K", "program": "The DFT code and BoltzTraP2 26.3.1"}, "notes": ["A carrier's mass is the harmonic mean over directions.", "The distance to the next band is the least at one k-point, among the states within 0.1 eV of the edge.", "The moments are held in their order, which a real crystal may have lost at 300 K. Another order, even of nearly the same energy, can halve or double a heavy mass.", "Values are capped at 50 mₑ. A heavier mass is only rough, and the interpolation's noise can make it far too light.", "Coordinates of k are in the reciprocal axes of the conventional cell.", "The remaining notes are on the crystal's structure and ground state.", "r²SCAN can choose the wrong magnetic order, or give one to a crystal that really has none."], "caution": "Some of these results are doubtful; see the notes after them.", "structure": {"cell": {"a": 8.779, "b": 5.41, "c": 11.886, "beta": 117.78}, "sites": [["Y", "4e", 0.1885, 0.2458, 0.2677], ["Rh", "4e", 0.2719, 0.7439, 0.0441], ["F", "4e", 0.0295, 0.7436, 0.9507], ["F", "4e", 0.0358, 0.5911, 0.7326], ["F", "4e", 0.2536, 0.5504, 0.1751], ["F", "4e", 0.2707, 0.0342, 0.1327], ["F", "4e", 0.2788, 0.053, 0.4601], ["F", "4e", 0.2949, 0.5562, 0.4168], ["F", "4e", 0.4846, 0.2244, 0.3597]], "relaxed_in": "r²SCAN", "starting_structure": "a guess, made by putting other elements into another crystal's structure, and relaxing or resizing it with learned potentials"}, "values": {"electron_mass_mₑ": "over 50", "electron_masses_by_direction_mₑ": {"along b": "over 50", "at 21° from [101]": "over 50", "at 2° from [10−1]": "over 50"}, "electron_density_of_states_mass_mₑ": 40, "effective_density_of_conduction_states_at_300_K_per_cm3": 6.3e+21, "conduction_bottom_at": "zone-boundary point k = (0, 0, 0.5)", "distance_to_the_next_conduction_band_of_its_spin_eV": 0.0, "hole_mass_mₑ": 22, "hole_masses_by_direction_mₑ": {"along b": 12, "at 11° from the normal to the ab plane": 23, "at 11° from a": "over 50"}, "hole_density_of_states_mass_mₑ": 16, "effective_density_of_valence_states_at_300_K_per_cm3": 1.7e+21, "valence_top_at": "zone-boundary point k = (0.5, 0.5, 0)", "distance_to_the_next_valence_band_of_its_spin_eV": 0.0}, "ground_state": {"method": "r²SCAN", "program": "dft", "energy_above_hull_meV_per_atom": 0, "magnetic_order": "antiferromagnetic"}, "notes_on_the_results": {"notes": ["The conduction band comes within 0.02 eV of its bottom at the zone-boundary point k = (0.5, 0.5, 0) too.", "Electrons, whose edge lies at the zone-boundary point k = (0, 0, 0.5): 540 mₑ along b, 2000 at 21° from [101] and 4800 at 2° from [10−1], with a harmonic mean of 1200. Their band comes within 0.02 eV of that edge at the zone-boundary point k = (0.5, 0.5, 0), where the gap counts as direct. Their density-of-states mass, with all bands and valleys, is 39.7 mₑ. At the edge's own wavevector, the next band of its spin lies 0.02 eV higher. Among the states within 0.1 eV of the edge, that vertical distance falls to zero.", "Holes, whose edge lies at the zone-boundary point k = (0.5, 0.5, 0): 12.3 mₑ along b, 22.7 at 11° from the normal to the ab plane and 100 at 11° from a, with a harmonic mean of 22.2. Their density-of-states mass, with all bands and valleys, is 16.3 mₑ. Two bands of one spin meet at the edge, to within 5 meV.", "The gap of these bands, 0.53 eV, is well under HSE06's, 2.34, so their edges may be other states than the real ones, or have other shapes.", "The remaining notes are on the crystal's structure and ground state.", "Without a U, the gap in r²SCAN of a compound with moments on an open d shell can be several times too narrow.", "The ground state leaves out spin–orbit coupling, which is strong on Rh, and can change or remove the moments, and with them the order and any gap."], "on_the_method": {"known_error": "We have no test on magnets or on bands as narrow as its electrons' and holes', whose masses depend strongly on the functional, and whose real carriers often hop as small polarons."}}, "run_times": {"this_property": ["r²SCAN single point with band energies, 6 runs (36 atoms, 80 k-points, spin-polarised): from 74 s (bands at 39 k-points) to 3.8 min (bands at 160 k-points) on 16 vCPUs (AMD EPYC), summing to 17 min.", "BoltzTraP2, band interpolation and Boltzmann transport (36 atoms, 20 bands, 84 irreducible k-points): 8 s on 4 vCPUs (AMD EPYC).", "Together these used 4.6 vCPU-hours."]}}